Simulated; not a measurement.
{"step": "CH2NH* → CH2N* + H*", "face": "η₂-CuAl(001)", "method": "r²SCAN+rVV10 single points in two plane-wave PAW programs, our DFT code and VASP 6.6.1 (at 600 eV, mostly on its GW or hard potentials, with real-space projectors and from a rough start in RPBE), on a saddle and the minima on its two sides, as rev-vdW-DF2 made them from a learned potential's path. They share the slab of 115 atoms, the k-mesh and the smearing. Both values are without spin, so that they can be compared. rev-vdW-DF2 found no moment at the saddle, though r²SCAN may have a lower, magnetic state. The minima needn't be the lowest states of the reactants and products, and a star marks what is adsorbed. This tests the programs, and says nothing of the functional's own error.", "bonded": {"before": "N to 1 Al", "top": "N to 1 Al; H to 1 Al", "after": "N to 1 Al; H to 1 Al"}, "top_above_the_minimum_before_it_eV": {"our DFT code": 1.204, "VASP": 1.197, "difference": "0.007 eV, 0.6% of their mean size"}, "top_above_the_minimum_after_it_eV": {"our DFT code": 0.693, "VASP": 0.687, "difference": "0.006 eV, 0.9% of their mean size"}, "run_times": ["r²SCAN+rVV10 single point on a slab in our DFT code, with a search for lower electronic states, 3 runs (120 atoms): 219 to 461 s each on 16 vCPUs (AMD EPYC, Intel Xeon)."]}